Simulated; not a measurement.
{"series": "Ideal strengths of fcc Rh", "what_changes": "the load", "about": "These values are gathered from the members' own records, and the series may have further members that aren't given here. A pair of members is compared in the methods that have both. The methods disagree on it if two put it in opposite orders, each by more than any stated margin, and it's otherwise too close to tell if one is within that margin. Signs are counted likewise. A percentage is null where the mean size is within the margin. Agreement between methods doesn't show that they're right.", "quantities": [{"quantity": "the peak stress, in GPa", "methods_and_checks": [{"for": ["tension along [1 0 0]", "tension along [1 1 0]", "tension along [1 1 1]", "tension along [2 1 0]", "tension along [2 1 1]", "tension along [2 2 1]"], "about": "The ideal strength is the first peak of the true stress against the engineering strain, along a path that keeps the cell's periodicity and the symmetry that the load leaves. It is an upper bound for a crystal with no defects, and real ones usually fail far below it. Each functional followed its own path in VASP 6.6.1 (a patched build). On the cases calculated so far, the main method missed its check against published measurements, most of them taken from abstracts or at second hand: the limit in tension should be at least the strength of the best whiskers, nanowires and sheets, and was 2.4 times that at the median of 31 axes. But it was over 10% below in 5, mostly fcc metals along [1 1 0], whose measurements are themselves doubtful. Over all, the order was right in 84% of the pairs whose measurements differ by over 30%."}, {"for": ["compression along [1 0 0]", "compression along [1 1 0]", "compression along [1 1 1]", "uniaxial strain normal to (1 0 0)", "uniaxial strain normal to (1 1 0)", "uniaxial strain normal to (1 1 1)", "biaxial tension in (1 0 0)", "biaxial tension in (1 1 0)", "biaxial tension in (1 1 1)", "hydrostatic tension"], "about": "The ideal strength is the first peak of the true stress against the engineering strain, along a path that keeps the cell's periodicity and the symmetry that the load leaves. It is an upper bound for a crystal with no defects, and real ones usually fail far below it. Each functional followed its own path in VASP 6.6.1 (a patched build). Values of this sort haven't been checked against measurements."}, {"for": ["shear on (0 0 1) along [1 0 0]", "shear on (0 0 1) along [1 1 0]", "shear on (1 1 0) along [0 0 1]", "shear on (1 1 0) along [1 -1 0]", "shear on (1 1 1) along [-1 -1 2]", "shear on (1 1 1) along [1 -1 0]", "shear on (1 1 1) along [1 1 -2]"], "about": "The ideal strength is the first peak of the true stress against the engineering strain, along a path that keeps the cell's periodicity and the symmetry that the load leaves. It is an upper bound for a crystal with no defects, and real ones usually fail far below it. Each functional followed its own path in VASP 6.6.1 (a patched build). On the cases calculated so far, the main method missed its check against published measurements, most of them taken from abstracts or at second hand: a crystal's lowest limit in shear differed from the stress at an indenter's first pop-in by 38% (1.9 GPa) at the median of 22 crystals, and was the higher in 12, and the order was right in 83% of the pairs whose measurements differ by over 30%."}], "members": [{"member": "tension along [1 0 0]", "note": "In r²SCAN the path becomes unstable at about 10.8% strain and 27.9 GPa, which is 76% of its highest stress, by a soft phonon at q = (0.5, 1, 0). Beyond that the crystal would leave this path. It may fail there, or turn into a less symmetric form that carries more, which wasn't followed. At the highest stress, r²SCAN has a state with moments of up to 1.1 μB that is 25.6 meV an atom lower. On the same structure its stress is about 33.9 GPa, against 36.5 without spin.", "r2SCAN": 36.5, "PBEsol": 40.3, "RPBE": 32.2}, {"member": "tension along [1 1 0]", "r2SCAN": 19.8, "PBEsol": 22.3, "RPBE": 17.9}, {"member": "tension along [1 1 1]", "note": "In r²SCAN the path becomes unstable at about 9.0% strain and 30.0 GPa, which is 76% of its highest stress, by a soft phonon at q = (0, 0.5, -0.5). Beyond that the crystal would leave this path. It may fail there, or turn into a less symmetric form that carries more, which wasn't followed. At the highest stress, r²SCAN has a state with moments of up to 0.73 μB that is 12.2 meV an atom lower. On the same structure its stress is about 35.4 GPa, against 39.7 without spin.", "r2SCAN": 39.7, "PBEsol": 43.0, "RPBE": 34.4}, {"member": "tension along [2 1 0]", "r2SCAN": 21.7, "PBEsol": 24.1, "RPBE": 19.4}, {"member": "tension along [2 1 1]", "note": "In r²SCAN the path becomes unstable at about 7.9% strain and 24.1 GPa, which is 81% of its highest stress, by a soft phonon at q = (0, 0.5, -0.5). Beyond that the crystal would leave this path. It may fail there, or turn into a less symmetric form that carries more, which wasn't followed. At the highest stress, r²SCAN has a state with moments of up to 0.48 μB that is 3.5 meV an atom lower. On the same structure its stress is about 27.6 GPa, against 29.6 without spin.", "r2SCAN": 29.6, "PBEsol": 31.9, "RPBE": 25.9}, {"member": "tension along [2 2 1]", "note": "In r²SCAN the path becomes unstable at about 8.0% strain and 22.7 GPa, which is 96% of its highest stress, by a soft phonon at q = (0.5, 0.5, -0.5). Beyond that the crystal would leave this path. It may fail there, or turn into a less symmetric form that carries more, which wasn't followed.", "r2SCAN": 23.5, "PBEsol": 26.4, "RPBE": 21.2}, {"member": "compression along [1 0 0]", "note": "In r²SCAN the path becomes unstable at about 10.6% strain and 30.2 GPa, which is 96% of its highest stress, by a soft phonon at q = (0, 1, 0). Beyond that the crystal would leave this path. It may fail there, or turn into a less symmetric form that carries more, which wasn't followed.", "r2SCAN": 31.5, "PBEsol": 33.9, "RPBE": 28.1}, {"member": "compression along [1 1 0]", "note": "In r²SCAN the path becomes unstable at about 10.8% strain and 75.9 GPa, which is 62% of its highest stress, by a soft phonon at q = (0.5, 0.5, 0). Beyond that the crystal would leave this path. It may fail there, or turn into a less symmetric form that carries more, which wasn't followed.", "r2SCAN": 123.1, "PBEsol": 138.9, "RPBE": 113.3}, {"member": "compression along [1 1 1]", "note": "In r²SCAN the path becomes unstable at about 10.7% strain and 62.1 GPa, which is 82% of its highest stress, by a soft phonon at q = (0.5, 0.5, -0.5). Beyond that the crystal would leave this path. It may fail there, or turn into a less symmetric form that carries more, which wasn't followed. At the highest stress, r²SCAN has a state with moments of up to 0.47 μB that is 4.6 meV an atom lower. On the same structure its stress is about 70.0 GPa, against 76.1 without spin.", "r2SCAN": 76.1, "PBEsol": 81.9, "RPBE": 68.2}, {"member": "shear on (0 0 1) along [1 0 0]", "r2SCAN": 18.4, "PBEsol": 20.8, "RPBE": 16.7}, {"member": "shear on (0 0 1) along [1 1 0]", "note": "In r²SCAN the path becomes unstable at about 12.1% strain and 19.8 GPa, which is 84% of its highest stress, by a soft phonon at q = (0.5, -0.5, 0). Beyond that the crystal would leave this path. It may fail there, or turn into a less symmetric form that carries more, which wasn't followed.", "r2SCAN": 23.5, "PBEsol": 25.6, "RPBE": 20.8}, {"member": "shear on (1 1 0) along [0 0 1]", "note": "In r²SCAN the path becomes unstable at about 13.6% strain and 23.6 GPa, which is 72% of its highest stress, by a soft phonon at q = (0.5, -0.5, 0). Beyond that the crystal would leave this path. It may fail there, or turn into a less symmetric form that carries more, which wasn't followed. At the highest stress, r²SCAN has a state with moments of up to 0.54 μB that is 5.7 meV an atom lower. On the same structure its stress is about 30.2 GPa, against 32.9 without spin.", "r2SCAN": 32.9, "PBEsol": 36.1, "RPBE": 29.1}, {"member": "shear on (1 1 0) along [1 -1 0]", "note": "In r²SCAN the path becomes unstable at about 17.1% strain and 17.6 GPa, which is 91% of its highest stress, by a soft phonon at q = (0, 0, 1). Beyond that the crystal would leave this path. It may fail there, or turn into a less symmetric form that carries more, which wasn't followed. At the highest stress, r²SCAN has a state with moments of up to 0.54 μB that is 7.0 meV an atom lower. On the same structure its stress is about 16.1 GPa, against 19.3 without spin.", "r2SCAN": 19.3, "PBEsol": 20.7, "RPBE": 16.9}, {"member": "shear on (1 1 1) along [-1 -1 2]", "r2SCAN": 20.8, "PBEsol": 22.3, "RPBE": 18.3}, {"member": "shear on (1 1 1) along [1 -1 0]", "r2SCAN": 14.1, "PBEsol": 15.6, "RPBE": 12.7}, {"member": "shear on (1 1 1) along [1 1 -2]", "r2SCAN": 12.4, "PBEsol": 13.9, "RPBE": 11.2}, {"member": "uniaxial strain normal to (1 0 0)", "note": "In r²SCAN the path becomes unstable at about 11.6% strain and 34.6 GPa, which is 81% of its highest stress, by a soft phonon at q = (0.5, 1, 0). Beyond that the crystal would leave this path. It may fail there, or turn into a less symmetric form that carries more, which wasn't followed. At the highest stress, r²SCAN has a state with moments of up to 1.28 μB that is 82.0 meV an atom lower. On the same structure its stress is about 35.8 GPa, against 42.4 without spin.", "r2SCAN": 42.4, "PBEsol": 45.4, "RPBE": 36.1}, {"member": "uniaxial strain normal to (1 1 0)", "note": "In r²SCAN the path becomes unstable at about 11.7% strain and 31.5 GPa, which is 87% of its highest stress, by a soft phonon at q = (0.5, 0.5, -0.5). Beyond that the crystal would leave this path. It may fail there, or turn into a less symmetric form that carries more, which wasn't followed. At the highest stress, r²SCAN has a state with moments of up to 1.53 μB that is 77.4 meV an atom lower. On the same structure its stress is about 30.0 GPa, against 36.0 without spin.", "r2SCAN": 36.0, "PBEsol": 38.9, "RPBE": 30.5}, {"member": "uniaxial strain normal to (1 1 1)", "note": "In r²SCAN the path becomes unstable at about 9.7% strain and 33.4 GPa, which is 81% of its highest stress, by a soft phonon at q = (0, 0.5, -0.5). Beyond that the crystal would leave this path. It may fail there, or turn into a less symmetric form that carries more, which wasn't followed. At the highest stress, r²SCAN has a state with moments of up to 1.05 μB that is 29.1 meV an atom lower. On the same structure its stress is about 34.8 GPa, against 41.3 without spin.", "r2SCAN": 41.3, "PBEsol": 44.6, "RPBE": 35.5}, {"member": "biaxial tension in (1 0 0)", "note": "In r²SCAN the path becomes unstable at about 7.2% strain and 21.7 GPa, which is 92% of its highest stress, by a soft phonon at q = (0, 1, 0). Beyond that the crystal would leave this path. It may fail there, or turn into a less symmetric form that carries more, which wasn't followed. At the highest stress, r²SCAN has a state with moments of up to 0.79 μB that is 16.2 meV an atom lower. On the same structure its stress is about 17.4 GPa, against 23.5 without spin.", "r2SCAN": 23.5, "PBEsol": 25.3, "RPBE": 20.5}, {"member": "biaxial tension in (1 1 0)", "note": "In r²SCAN the path becomes unstable at about 8.3% strain and 31.5 GPa, which is 85% of its highest stress, by a soft phonon at q = (1, 0, 0.5). Beyond that the crystal would leave this path. It may fail there, or turn into a less symmetric form that carries more, which wasn't followed. At the highest stress, r²SCAN has a state with moments of up to 1.23 μB that is 51.1 meV an atom lower. On the same structure its stress is about 31.0 GPa, against 37.2 without spin.", "r2SCAN": 37.2, "PBEsol": 40.1, "RPBE": 32.0}, {"member": "biaxial tension in (1 1 1)", "note": "In r²SCAN the path becomes unstable at about 8.4% strain and 29.6 GPa, which is 88% of its highest stress, by a soft phonon at q = (1, 0, 0). Beyond that the crystal would leave this path. It may fail there, or turn into a less symmetric form that carries more, which wasn't followed. At the highest stress, r²SCAN has a state with moments of up to 1.1 μB that is 57.2 meV an atom lower. On the same structure its stress is about 25.4 GPa, against 33.5 without spin.", "r2SCAN": 33.5, "PBEsol": 36.3, "RPBE": 29.1}, {"member": "hydrostatic tension", "note": "In r²SCAN the path becomes unstable at about 8.8% strain and 36.3 GPa, which is 94% of its highest stress, by a soft phonon at q = (0, 0.5, -0.5). Beyond that the crystal would leave this path. It may fail there, or turn into a less symmetric form that carries more, which wasn't followed. At the highest stress, r²SCAN has a state with moments of up to 1.51 μB that is 123.5 meV an atom lower. On the same structure its stress is about 32.2 GPa, against 38.7 without spin.", "r2SCAN": 38.7, "PBEsol": 41.2, "RPBE": 32.4}], "agreement": {"margin": 0.2, "all methods": {"on_each_member's_sign": {"agree": 23, "disagree": 0}, "on_each_pair's_order": {"agree": 245, "disagree": 0, "too_close_to_tell": 8}}, "PBEsol against r2SCAN": {"on_each_member's_sign": {"agree": 23, "disagree": 0}, "on_each_pair's_order": {"agree": 246, "disagree": 0, "too_close_to_tell": 7}, "mean_difference": 3.22, "mean_absolute_difference_as_percent_of_the_mean_size": 9.3, "mean_absolute_difference_in_changes_between_members_as_percent_of_their_mean_size": 9.8}, "RPBE against r2SCAN": {"on_each_member's_sign": {"agree": 23, "disagree": 0}, "on_each_pair's_order": {"agree": 246, "disagree": 0, "too_close_to_tell": 7}, "mean_difference": -4.05, "mean_absolute_difference_as_percent_of_the_mean_size": 11.7, "mean_absolute_difference_in_changes_between_members_as_percent_of_their_mean_size": 11.7}}}, {"quantity": "the strain at the peak, in per cent", "methods_and_checks": [{"for": ["tension along [1 0 0]", "tension along [1 1 0]", "tension along [1 1 1]", "tension along [2 1 0]", "tension along [2 1 1]", "tension along [2 2 1]"], "about": "The ideal strength is the first peak of the true stress against the engineering strain, along a path that keeps the cell's periodicity and the symmetry that the load leaves. It is an upper bound for a crystal with no defects, and real ones usually fail far below it. Each functional followed its own path in VASP 6.6.1 (a patched build). On the cases calculated so far, the main method missed its check against published measurements, most of them taken from abstracts or at second hand: the limit in tension should be at least the strength of the best whiskers, nanowires and sheets, and was 2.4 times that at the median of 31 axes. But it was over 10% below in 5, mostly fcc metals along [1 1 0], whose measurements are themselves doubtful. Over all, the order was right in 84% of the pairs whose measurements differ by over 30%."}, {"for": ["compression along [1 0 0]", "compression along [1 1 0]", "compression along [1 1 1]", "uniaxial strain normal to (1 0 0)", "uniaxial strain normal to (1 1 0)", "uniaxial strain normal to (1 1 1)", "biaxial tension in (1 0 0)", "biaxial tension in (1 1 0)", "biaxial tension in (1 1 1)", "hydrostatic tension"], "about": "The ideal strength is the first peak of the true stress against the engineering strain, along a path that keeps the cell's periodicity and the symmetry that the load leaves. It is an upper bound for a crystal with no defects, and real ones usually fail far below it. Each functional followed its own path in VASP 6.6.1 (a patched build). Values of this sort haven't been checked against measurements."}, {"for": ["shear on (0 0 1) along [1 0 0]", "shear on (0 0 1) along [1 1 0]", "shear on (1 1 0) along [0 0 1]", "shear on (1 1 0) along [1 -1 0]", "shear on (1 1 1) along [-1 -1 2]", "shear on (1 1 1) along [1 -1 0]", "shear on (1 1 1) along [1 1 -2]"], "about": "The ideal strength is the first peak of the true stress against the engineering strain, along a path that keeps the cell's periodicity and the symmetry that the load leaves. It is an upper bound for a crystal with no defects, and real ones usually fail far below it. Each functional followed its own path in VASP 6.6.1 (a patched build). On the cases calculated so far, the main method missed its check against published measurements, most of them taken from abstracts or at second hand: a crystal's lowest limit in shear differed from the stress at an indenter's first pop-in by 38% (1.9 GPa) at the median of 22 crystals, and was the higher in 12, and the order was right in 83% of the pairs whose measurements differ by over 30%."}], "members": [{"member": "tension along [1 0 0]", "note": "In r²SCAN the path becomes unstable at about 10.8% strain and 27.9 GPa, which is 76% of its highest stress, by a soft phonon at q = (0.5, 1, 0). Beyond that the crystal would leave this path. It may fail there, or turn into a less symmetric form that carries more, which wasn't followed. At the highest stress, r²SCAN has a state with moments of up to 1.1 μB that is 25.6 meV an atom lower. On the same structure its stress is about 33.9 GPa, against 36.5 without spin.", "r2SCAN": 30.0, "PBEsol": 32.5, "RPBE": 30.0}, {"member": "tension along [1 1 0]", "r2SCAN": 10.0, "PBEsol": 10.0, "RPBE": 10.0}, {"member": "tension along [1 1 1]", "note": "In r²SCAN the path becomes unstable at about 9.0% strain and 30.0 GPa, which is 76% of its highest stress, by a soft phonon at q = (0, 0.5, -0.5). Beyond that the crystal would leave this path. It may fail there, or turn into a less symmetric form that carries more, which wasn't followed. At the highest stress, r²SCAN has a state with moments of up to 0.73 μB that is 12.2 meV an atom lower. On the same structure its stress is about 35.4 GPa, against 39.7 without spin.", "r2SCAN": 20.0, "PBEsol": 20.0, "RPBE": 20.0}, {"member": "tension along [2 1 0]", "r2SCAN": 10.0, "PBEsol": 10.0, "RPBE": 10.0}, {"member": "tension along [2 1 1]", "note": "In r²SCAN the path becomes unstable at about 7.9% strain and 24.1 GPa, which is 81% of its highest stress, by a soft phonon at q = (0, 0.5, -0.5). Beyond that the crystal would leave this path. It may fail there, or turn into a less symmetric form that carries more, which wasn't followed. At the highest stress, r²SCAN has a state with moments of up to 0.48 μB that is 3.5 meV an atom lower. On the same structure its stress is about 27.6 GPa, against 29.6 without spin.", "r2SCAN": 15.0, "PBEsol": 15.0, "RPBE": 15.0}, {"member": "tension along [2 2 1]", "note": "In r²SCAN the path becomes unstable at about 8.0% strain and 22.7 GPa, which is 96% of its highest stress, by a soft phonon at q = (0.5, 0.5, -0.5). Beyond that the crystal would leave this path. It may fail there, or turn into a less symmetric form that carries more, which wasn't followed.", "r2SCAN": 10.0, "PBEsol": 10.0, "RPBE": 10.0}, {"member": "compression along [1 0 0]", "note": "In r²SCAN the path becomes unstable at about 10.6% strain and 30.2 GPa, which is 96% of its highest stress, by a soft phonon at q = (0, 1, 0). Beyond that the crystal would leave this path. It may fail there, or turn into a less symmetric form that carries more, which wasn't followed.", "r2SCAN": 12.0, "PBEsol": 12.0, "RPBE": 12.5}, {"member": "compression along [1 1 0]", "note": "In r²SCAN the path becomes unstable at about 10.8% strain and 75.9 GPa, which is 62% of its highest stress, by a soft phonon at q = (0.5, 0.5, 0). Beyond that the crystal would leave this path. It may fail there, or turn into a less symmetric form that carries more, which wasn't followed.", "r2SCAN": 17.3, "PBEsol": 18.0, "RPBE": 17.5}, {"member": "compression along [1 1 1]", "note": "In r²SCAN the path becomes unstable at about 10.7% strain and 62.1 GPa, which is 82% of its highest stress, by a soft phonon at q = (0.5, 0.5, -0.5). Beyond that the crystal would leave this path. It may fail there, or turn into a less symmetric form that carries more, which wasn't followed. At the highest stress, r²SCAN has a state with moments of up to 0.47 μB that is 4.6 meV an atom lower. On the same structure its stress is about 70.0 GPa, against 76.1 without spin.", "r2SCAN": 15.0, "PBEsol": 15.1, "RPBE": 15.0}, {"member": "shear on (0 0 1) along [1 0 0]", "r2SCAN": 14.0, "PBEsol": 14.0, "RPBE": 14.0}, {"member": "shear on (0 0 1) along [1 1 0]", "note": "In r²SCAN the path becomes unstable at about 12.1% strain and 19.8 GPa, which is 84% of its highest stress, by a soft phonon at q = (0.5, -0.5, 0). Beyond that the crystal would leave this path. It may fail there, or turn into a less symmetric form that carries more, which wasn't followed.", "r2SCAN": 18.6, "PBEsol": 18.7, "RPBE": 18.6}, {"member": "shear on (1 1 0) along [0 0 1]", "note": "In r²SCAN the path becomes unstable at about 13.6% strain and 23.6 GPa, which is 72% of its highest stress, by a soft phonon at q = (0.5, -0.5, 0). Beyond that the crystal would leave this path. It may fail there, or turn into a less symmetric form that carries more, which wasn't followed. At the highest stress, r²SCAN has a state with moments of up to 0.54 μB that is 5.7 meV an atom lower. On the same structure its stress is about 30.2 GPa, against 32.9 without spin.", "r2SCAN": 28.0, "PBEsol": 28.0, "RPBE": 28.0}, {"member": "shear on (1 1 0) along [1 -1 0]", "note": "In r²SCAN the path becomes unstable at about 17.1% strain and 17.6 GPa, which is 91% of its highest stress, by a soft phonon at q = (0, 0, 1). Beyond that the crystal would leave this path. It may fail there, or turn into a less symmetric form that carries more, which wasn't followed. At the highest stress, r²SCAN has a state with moments of up to 0.54 μB that is 7.0 meV an atom lower. On the same structure its stress is about 16.1 GPa, against 19.3 without spin.", "r2SCAN": 22.5, "PBEsol": 22.9, "RPBE": 22.5}, {"member": "shear on (1 1 1) along [-1 -1 2]", "r2SCAN": 21.0, "PBEsol": 21.0, "RPBE": 21.0}, {"member": "shear on (1 1 1) along [1 -1 0]", "r2SCAN": 14.0, "PBEsol": 15.3, "RPBE": 15.1}, {"member": "shear on (1 1 1) along [1 1 -2]", "r2SCAN": 14.0, "PBEsol": 15.6, "RPBE": 15.2}, {"member": "uniaxial strain normal to (1 0 0)", "note": "In r²SCAN the path becomes unstable at about 11.6% strain and 34.6 GPa, which is 81% of its highest stress, by a soft phonon at q = (0.5, 1, 0). Beyond that the crystal would leave this path. It may fail there, or turn into a less symmetric form that carries more, which wasn't followed. At the highest stress, r²SCAN has a state with moments of up to 1.28 μB that is 82.0 meV an atom lower. On the same structure its stress is about 35.8 GPa, against 42.4 without spin.", "r2SCAN": 24.0, "PBEsol": 24.0, "RPBE": 24.0}, {"member": "uniaxial strain normal to (1 1 0)", "note": "In r²SCAN the path becomes unstable at about 11.7% strain and 31.5 GPa, which is 87% of its highest stress, by a soft phonon at q = (0.5, 0.5, -0.5). Beyond that the crystal would leave this path. It may fail there, or turn into a less symmetric form that carries more, which wasn't followed. At the highest stress, r²SCAN has a state with moments of up to 1.53 μB that is 77.4 meV an atom lower. On the same structure its stress is about 30.0 GPa, against 36.0 without spin.", "r2SCAN": 45.0, "PBEsol": 45.0, "RPBE": 45.0}, {"member": "uniaxial strain normal to (1 1 1)", "note": "In r²SCAN the path becomes unstable at about 9.7% strain and 33.4 GPa, which is 81% of its highest stress, by a soft phonon at q = (0, 0.5, -0.5). Beyond that the crystal would leave this path. It may fail there, or turn into a less symmetric form that carries more, which wasn't followed. At the highest stress, r²SCAN has a state with moments of up to 1.05 μB that is 29.1 meV an atom lower. On the same structure its stress is about 34.8 GPa, against 41.3 without spin.", "r2SCAN": 21.0, "PBEsol": 21.0, "RPBE": 21.0}, {"member": "biaxial tension in (1 0 0)", "note": "In r²SCAN the path becomes unstable at about 7.2% strain and 21.7 GPa, which is 92% of its highest stress, by a soft phonon at q = (0, 1, 0). Beyond that the crystal would leave this path. It may fail there, or turn into a less symmetric form that carries more, which wasn't followed. At the highest stress, r²SCAN has a state with moments of up to 0.79 μB that is 16.2 meV an atom lower. On the same structure its stress is about 17.4 GPa, against 23.5 without spin.", "r2SCAN": 9.3, "PBEsol": 9.5, "RPBE": 9.4}, {"member": "biaxial tension in (1 1 0)", "note": "In r²SCAN the path becomes unstable at about 8.3% strain and 31.5 GPa, which is 85% of its highest stress, by a soft phonon at q = (1, 0, 0.5). Beyond that the crystal would leave this path. It may fail there, or turn into a less symmetric form that carries more, which wasn't followed. At the highest stress, r²SCAN has a state with moments of up to 1.23 μB that is 51.1 meV an atom lower. On the same structure its stress is about 31.0 GPa, against 37.2 without spin.", "r2SCAN": 14.0, "PBEsol": 14.0, "RPBE": 14.0}, {"member": "biaxial tension in (1 1 1)", "note": "In r²SCAN the path becomes unstable at about 8.4% strain and 29.6 GPa, which is 88% of its highest stress, by a soft phonon at q = (1, 0, 0). Beyond that the crystal would leave this path. It may fail there, or turn into a less symmetric form that carries more, which wasn't followed. At the highest stress, r²SCAN has a state with moments of up to 1.1 μB that is 57.2 meV an atom lower. On the same structure its stress is about 25.4 GPa, against 33.5 without spin.", "r2SCAN": 14.0, "PBEsol": 14.0, "RPBE": 14.0}, {"member": "hydrostatic tension", "note": "In r²SCAN the path becomes unstable at about 8.8% strain and 36.3 GPa, which is 94% of its highest stress, by a soft phonon at q = (0, 0.5, -0.5). Beyond that the crystal would leave this path. It may fail there, or turn into a less symmetric form that carries more, which wasn't followed. At the highest stress, r²SCAN has a state with moments of up to 1.51 μB that is 123.5 meV an atom lower. On the same structure its stress is about 32.2 GPa, against 38.7 without spin.", "r2SCAN": 12.0, "PBEsol": 14.0, "RPBE": 12.0}], "agreement": {"margin": 2.0, "all methods": {"on_each_member's_sign": {"agree": 23, "disagree": 0}, "on_each_pair's_order": {"agree": 197, "disagree": 0, "too_close_to_tell": 56}}, "PBEsol against r2SCAN": {"on_each_member's_sign": {"agree": 23, "disagree": 0}, "on_each_pair's_order": {"agree": 197, "disagree": 0, "too_close_to_tell": 56}, "mean_difference": 0.387, "mean_absolute_difference_as_percent_of_the_mean_size": 2.2, "mean_absolute_difference_in_changes_between_members_as_percent_of_their_mean_size": 7.6}, "RPBE against r2SCAN": {"on_each_member's_sign": {"agree": 23, "disagree": 0}, "on_each_pair's_order": {"agree": 200, "disagree": 0, "too_close_to_tell": 53}, "mean_difference": 0.135, "mean_absolute_difference_as_percent_of_the_mean_size": 0.8, "mean_absolute_difference_in_changes_between_members_as_percent_of_their_mean_size": 2.9}}}]}